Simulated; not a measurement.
{"material": "Pnma Sr₂Si(010) on P-1 In₄Sn₃O₁₂(001)", "family": "junctions of semiconductors and insulators", "design": {"substrate": "In4Sn3O12", "film": "Sr2Si", "fit": 1}, "method": "One abrupt interface between two stoichiometric slabs in vacuum, at 0 K, with the film strained to the substrate. Indices are on the axes of each space group's standard setting. Each crystal was relaxed beforehand in r²SCAN+rVV10 in VASP. The learned potential PET-MAD ranked its faces and endings, and with D3 chose the arrangement, and but for magnetic metals and some other magnets set the film's thinning and inner displacements and each slab's far face, which DFT holds as they are. r²SCAN+rVV10 in our DFT code (PAW, 480 eV, dipole correction) relaxed up to 6 Å on each side of the interface, and the same atoms of each slab alone, for up to three pairs of endings. The values are those of the pair with the highest work of separation less the cost of its two cuts, which is the potential's less what the bare slabs gain in DFT. Band edges are those of the unstrained bulk crystals in HSE06, plus any spin–orbit shift from r²SCAN in VASP, lined up by the atoms' potentials in each slab's middle, and followed to the interface along any field there.", "check_against_measurements": {"summary": "The valence offsets were compared with published measurements on 103 pairs, whatever face was measured, and the conduction offsets on 40, many of them derived from measured gaps. They were 0.91 and 0.93 eV off (root mean square). Half of the valence offsets were within 0.38 eV, but 19 missed by over 1 eV, and the worst by 3.9 eV. Sorted afterwards, those with a face that is said to be made neutral by a partly filled plane, or with a warning of a field, did no better than predicting no change, and those with a gap of over 6 eV were about 1.2 eV off. The work and the dipole are unchecked. About a fifth of the library was added after this comparison: most of its magnets, ordered alloys and semimetals, every crystal of over 24 atoms, and those with Pr, Nd or a noble gas.", "properties": {"valence offset": {"bar": "missed, with a mean error in a change of 0.92 eV, against a bar of 0.35 and 1.76 for predicting no change", "least_change_taken_as_resolved": "0.95 eV"}, "conduction offset": {"bar": "missed, with a mean error in a change of 0.70 eV, against a bar of 0.35 and 1.42 for predicting no change", "least_change_taken_as_resolved": "0.95 eV"}}}, "warnings": ["Only those faces of In₄Sn₃O₁₂ that have small cells were tried, so it may have one of lower energy.", "In₄Sn₃O₁₂ is an ordered cell, which stands for a crystal whose mixed atoms are usually disordered.", "Nothing tests how far the two crystals would react in time, or whether this interface could be grown. Other faces, endings or oxygen contents can give very different values."], "caution": "Some of these results are doubtful; see the notes after them.", "substrate": {"formula": "In4Sn3O12", "space_group": "P-1", "lattice_lengths_A": [6.178, 6.266, 12.492], "face": "(001)", "cells_in_the_ending": 1, "outer_planes_before_relaxing": "InO₂, SnO at 0.7 Å, O at 1.5 Å, InO at 1.9 Å", "on_the_relaxed_bare_face": "each element's outermost atom lies at a depth of 0.0 Å for O, 0.4 Å for In and 1.2 Å for Sn", "hse06_gap_eV": 2.78, "r2scan_rvv10_gap_without_spin_orbit_coupling_eV": 1.78, "spin_orbit_coupling_included": true, "bare_ionisation_energy_eV": 8.27, "bare_electron_affinity_eV": 5.49}, "film": {"formula": "Sr2Si", "space_group": "Pnma", "lattice_lengths_A": [8.091, 5.12, 9.56], "face": "(010)", "cells_in_the_ending": 1, "outer_planes_before_relaxing": "Sr₄Si₂, Sr₄Si₂ at 2.6 Å", "on_the_relaxed_bare_face": "each element's outermost atom lies at a depth of 0.0 Å for Sr and 0.6 Å for Si", "note": "The lattice lengths are the unstrained crystal's, and the bare levels the strained film's.", "hse06_gap_eV": 0.79, "r2scan_rvv10_gap_without_spin_orbit_coupling_eV": 0.59, "spin_orbit_coupling_included": true, "bare_ionisation_energy_eV": 3.14, "bare_electron_affinity_eV": 2.35}, "fit": "1 cell of Sr₂Si(010) on 2 of In₄Sn₃O₁₂(001), with [100] along [110], in 76.4 Å² and 206 atoms; the film is strained by +0.1% and −1.4% in the plane and +0.8% along its normal", "values": {"valence_offset_eV": 2.75, "conduction_offset_eV": 0.76, "work_of_separation_J_per_m2": 2.77, "shortest_distance_across_A": 1.68, "interface_dipole_eV": -2.37, "alignment": "staggered (type II), with the lower conduction edge in In₄Sn₃O₁₂ and the higher valence edge in Sr₂Si"}, "standard_errors": {"valence_offset_eV": 0.2, "conduction_offset_eV": 0.2, "interface_dipole_eV": 0.2}, "definitions": {"valence_offset_eV": "The film's valence edge less the substrate's.", "conduction_offset_eV": "The film's conduction edge less the substrate's.", "work_of_separation_J_per_m2": "The energy to part the interface into two relaxed slabs, with the film still strained.", "shortest_distance_across_A": "The shortest distance between an atom of the substrate and one of the film.", "interface_dipole_eV": "How far joining raises the film's levels against the substrate's, from where a common vacuum level puts them.", "standard_errors": "Rough allowances for tied endings, a field in a slab, charge in r²SCAN's bands or a semimetal's gap on the k-mesh. They aren't statistical, and leave out the method's own error."}, "search": ["the learned potential PET-MAD, with D3's dispersion, relaxed 48 placings of 3 pairs of endings, and has a work of separation of 2.95 J/m² for this one", "In₄Sn₃O₁₂ ends, before relaxing and in one cell of its face, in InO₂, SnO at 0.7 Å, O at 1.5 Å, InO at 1.9 Å", "Sr₂Si ends, before relaxing and in one cell of its face, in Sr₄Si₂, Sr₄Si₂ at 2.6 Å"], "other_endings": ["in the same DFT with In₄Sn₃O₁₂ ending in InO, O at 0.5 Å, SnO at 1.3 Å, InO₂ at 1.9 Å (the cut goes through a plane of InO₂, and leaves it partly filled, with InO), which ranks 0.34 J/m² behind: valence offset +3.11 eV, conduction offset +1.13 eV, dipole −2.25 eV and work of separation 2.41 J/m², with a bare ionisation energy of 8.51 eV for In₄Sn₃O₁₂ and Sr–O nearest across (its joined cell's furthest atom, of O, moved 1.71 Å; less sure, for a field in a slab, charge in r²SCAN's own bands, a rearranged joined cell and the start of a reaction or of mixing)"], "bonding": "shortest distance across 1.68 Å (Si–O, the film's atom first); contacts within 1.17 times their covalent radii and 0.7 Å of both atoms' shortest: Si–O 2.6 per nm² at 1.68–1.71 Å, Sr–O 11.8 per nm² at 2.36–2.98 Å, Si–In 1.3 per nm² at 2.53 Å", "structure": {"cell_A": [[5.167, 6.184, 0.0], [-7.189, 6.184, 0.0], [0.0, 0.0, 60.48]], "symbols": "O O In Sn O O In O O Sn O O In O In O Sn O O O O Sn O In O In O O Sn O O In O O Sn In O O O O In Sn O O In O O Sn O O In O In O Sn O O O O Sn O In O In O O Sn O O In O O Sn In O O O O In Sn O O In O O Sn O O In O In O Sn O O O O Sn O In O In O O Sn O O In O O Sn In O O O O In Sn O O In O O Sn O O In O In O Sn O O O O Sn O In O In O O Sn O O In O O Sn In O O Sr Sr Sr Sr Si Si Sr Sr Sr Sr Si Si Sr Sr Sr Sr Si Si Sr Sr Sr Sr Si Si Sr Sr Sr Sr Si Si Sr Sr Sr Sr Si Si Sr Sr Sr Sr Si Si Sr Sr Sr Sr Si Si Sr Sr Sr Sr Si Si", "substrate_atoms": 152, "positions_from_the_learned_potential_A": [[-2.74, 11.33, 7.16], [-5.38, 6.7, 7.42], [2.72, 6.0, 7.55], [1.92, 2.3, 8.34], [-3.28, 8.29, 7.96], [1.47, 4.24, 8.49], [-0.52, 5.46, 8.78], [0.37, 1.51, 9.36], [3.3, 6.16, 9.63], [-2.54, 8.14, 9.88], [-2.2, 10.11, 10.23], [-4.52, 8.65, 10.34], [2.34, 4.61, 10.63], [0.51, 5.73, 10.85], [-5.87, 7.65, 11.7], [-1.85, 7.93, 11.81], [-0.62, 4.43, 12.17], [3.56, 5.1, 12.29], [1.22, 3.58, 12.34], [-4.33, 7.72, 13.29], [-6.66, 6.21, 13.33], [-2.49, 6.87, 13.44], [-2.26, 9.63, 13.88], [2.75, 3.62, 13.95], [2.53, 5.56, 14.72], [-5.51, 6.76, 15.03], [1.41, 2.71, 15.29], [-1.88, 7.4, 15.36], [-0.5, 3.19, 15.8], [-0.28, 5.2, 16.18], [-3.45, 9.75, 16.43], [3.54, 5.77, 16.62], [-4.48, 7.01, 16.94], [0.32, 2.93, 17.69], [-4.79, 8.86, 17.74], [0.42, 5.59, 18.22], [2.31, 4.69, 18.4], [-1.66, 6.21, 18.41], [-5.54, 7.51, 19.3], [-3.33, 9.03, 19.3], [-1.44, 8.13, 19.48], [3.76, 4.86, 19.96], [-0.33, 4.61, 20.02], [-2.72, 6.71, 20.77], [-4.57, 7.95, 21.09], [2.43, 3.97, 21.28], [0.27, 2.34, 21.52], [0.49, 4.35, 21.9], [-5.32, 6.32, 22.34], [-2.43, 11.01, 22.41], [-1.69, 6.97, 22.68], [-3.55, 8.16, 22.99], [-3.77, 10.1, 23.76], [1.24, 4.09, 23.82], [-4.7, 6.85, 24.27], [0.48, 1.33, 24.37], [3.3, 6.0, 24.42], [-2.3, 10.16, 25.48], [-4.62, 8.63, 25.45], [0.55, 3.11, 25.46], [0.87, 5.94, 26.0], [4.85, 6.03, 25.99], [-1.54, 8.04, 26.78], [-3.42, 9.07, 27.09], [3.35, 4.98, 27.78], [1.02, 3.7, 27.41], [1.46, 5.62, 27.94], [-4.65, 7.6, 28.13], [-0.43, 6.17, 28.34], [0.46, 2.06, 28.58], [-2.48, 8.99, 29.13], [1.54, 5.35, 30.12], [-2.72, 11.21, 29.56], [-3.79, 7.61, 30.1], [-3.75, 7.57, 32.21], [1.67, 2.74, 30.4], [-1.73, 5.15, 7.16], [0.8, 6.7, 7.42], [-3.46, 6.0, 7.55], [0.91, 8.49, 8.34], [-2.27, 2.1, 7.96], [-4.71, 4.24, 8.49], [-1.53, 11.65, 8.78], [-0.64, 7.69, 9.36], [-2.88, 6.16, 9.63], [-1.52, 1.96, 9.88], [-1.19, 3.92, 10.23], [1.66, 8.65, 10.34], [-3.84, 4.61, 10.63], [-5.67, 5.73, 10.85], [0.3, 7.65, 11.7], [-0.84, 1.75, 11.81], [-1.63, 10.61, 12.17], [-2.62, 5.1, 12.29], [0.21, 9.77, 12.34], [1.85, 7.72, 13.29], [-0.49, 6.21, 13.33], [3.68, 6.87, 13.44], [-1.25, 3.45, 13.88], [-3.43, 3.62, 13.95], [-3.65, 5.56, 14.72], [0.67, 6.76, 15.03], [0.4, 8.9, 15.29], [-0.87, 1.21, 15.36], [-1.51, 9.38, 15.8], [-1.29, 11.39, 16.18], [-2.44, 3.56, 16.43], [-2.63, 5.77, 16.62], [1.7, 7.01, 16.94], [-0.7, 9.11, 17.69], [1.39, 8.86, 17.74], [-5.76, 5.59, 18.22], [-3.87, 4.69, 18.4], [4.52, 6.21, 18.41], [0.64, 7.51, 19.3], [-2.32, 2.85, 19.3], [-0.43, 1.95, 19.48], [-2.41, 4.86, 19.96], [-1.34, 10.79, 20.02], [3.46, 6.71, 20.77], [1.61, 7.95, 21.09], [-3.75, 3.97, 21.28], [-0.74, 8.52, 21.52], [-0.52, 10.53, 21.9], [0.86, 6.32, 22.34], [-1.42, 4.83, 22.41], [-0.68, 0.78, 22.68], [2.63, 8.16, 22.99], [-2.76, 3.92, 23.76], [0.23, 10.27, 23.82], [1.47, 6.85, 24.27], [-0.53, 7.51, 24.37], [-2.87, 6.0, 24.42], [-1.29, 4.01, 25.48], [1.59, 8.63, 25.42], [-0.42, 9.3, 25.47], [-5.31, 5.77, 25.89], [-1.33, 6.1, 25.99], [-0.65, 1.75, 26.77], [-2.47, 2.95, 27.1], [-2.7, 5.24, 27.59], [0.38, 9.74, 27.45], [-4.69, 5.55, 27.84], [1.84, 7.6, 28.46], [-1.49, 11.84, 28.1], [-0.44, 8.29, 28.74], [-1.42, 3.31, 29.0], [-4.37, 5.54, 29.93], [-1.78, 5.23, 29.51], [2.72, 8.1, 30.36], [-0.57, 0.91, 30.0], [-0.26, 8.38, 30.8], [-1.72, 9.25, 52.59], [-3.29, 5.26, 52.57], [0.93, 5.93, 53.31], [0.24, 1.22, 53.32], [2.4, 3.35, 52.69], [-2.54, 2.27, 52.72], [3.17, 5.56, 50.39], [-0.45, 3.4, 50.39], [0.95, 8.79, 50.24], [-4.14, 7.86, 50.25], [-6.0, 5.3, 50.44], [-1.22, 6.52, 50.46], [-1.68, 9.33, 47.73], [-3.23, 5.33, 47.73], [0.51, 6.01, 47.73], [0.38, 0.78, 47.73], [2.29, 3.39, 47.73], [-2.45, 2.18, 47.73], [3.14, 5.53, 45.15], [-0.48, 3.36, 45.15], [0.96, 8.85, 45.15], [-4.08, 7.9, 45.15], [-5.99, 5.3, 45.15], [-1.25, 6.5, 45.15], [-1.68, 9.33, 42.57], [-3.23, 5.33, 42.57], [0.51, 6.01, 42.57], [0.38, 0.78, 42.57], [2.29, 3.39, 42.57], [-2.45, 2.18, 42.57], [3.14, 5.53, 39.99], [-0.48, 3.36, 39.99], [0.96, 8.85, 39.99], [-4.08, 7.9, 39.99], [-5.99, 5.3, 39.99], [-1.25, 6.5, 39.99], [-1.68, 9.33, 37.41], [-3.23, 5.33, 37.41], [0.51, 6.01, 37.41], [0.38, 0.78, 37.41], [2.29, 3.39, 37.41], [-2.45, 2.18, 37.41], [3.11, 5.71, 34.77], [-0.55, 3.45, 35.02], [0.8, 8.87, 34.98], [-4.0, 7.77, 34.65], [-6.08, 5.3, 34.69], [-1.24, 6.5, 34.93], [-1.91, 9.28, 32.19], [-3.54, 5.05, 32.28], [0.3, 6.48, 32.02], [0.64, 1.14, 32.05], [2.15, 4.17, 31.13], [-2.29, 2.11, 32.87]], "relaxed_positions_A": [[-2.74, 11.33, 7.16], [-5.38, 6.7, 7.42], [2.72, 6.0, 7.55], [1.92, 2.3, 8.34], [-3.28, 8.29, 7.96], [1.47, 4.24, 8.49], [-0.52, 5.46, 8.78], [0.37, 1.51, 9.36], [3.3, 6.16, 9.63], [-2.54, 8.14, 9.88], [-2.2, 10.11, 10.23], [-4.52, 8.65, 10.34], [2.34, 4.61, 10.63], [0.51, 5.73, 10.85], [-5.87, 7.65, 11.7], [-1.85, 7.93, 11.81], [-0.62, 4.43, 12.17], [3.56, 5.1, 12.29], [1.22, 3.58, 12.34], [-4.33, 7.72, 13.29], [-6.66, 6.21, 13.33], [-2.49, 6.87, 13.44], [-2.26, 9.63, 13.88], [2.75, 3.62, 13.95], [2.53, 5.56, 14.72], [-5.51, 6.76, 15.03], [1.41, 2.71, 15.29], [-1.88, 7.4, 15.36], [-0.5, 3.19, 15.8], [-0.28, 5.2, 16.18], [-3.45, 9.75, 16.43], [3.54, 5.77, 16.62], [-4.48, 7.01, 16.94], [0.32, 2.93, 17.69], [-4.79, 8.86, 17.74], [0.42, 5.59, 18.22], [2.31, 4.69, 18.4], [-1.66, 6.21, 18.41], [-5.54, 7.51, 19.3], [-3.33, 9.03, 19.3], [-1.44, 8.13, 19.48], [3.76, 4.86, 19.96], [-0.33, 4.61, 20.02], [-2.72, 6.71, 20.77], [-4.57, 7.95, 21.09], [2.43, 3.97, 21.28], [0.27, 2.34, 21.52], [0.49, 4.35, 21.9], [-5.32, 6.32, 22.34], [-2.43, 11.01, 22.41], [-1.69, 6.97, 22.68], [-3.55, 8.16, 22.99], [-3.77, 10.1, 23.76], [1.24, 4.09, 23.82], [-4.7, 6.85, 24.27], [0.48, 1.33, 24.37], [3.3, 6.0, 24.42], [-2.31, 10.17, 25.46], [-4.61, 8.63, 25.44], [0.55, 3.11, 25.48], [0.91, 5.89, 25.98], [4.82, 6.02, 26.05], [-1.56, 8.03, 26.75], [-3.42, 9.07, 27.14], [3.4, 4.92, 27.86], [0.99, 3.66, 27.43], [1.48, 5.57, 27.97], [-4.67, 7.61, 28.1], [-0.46, 6.1, 28.24], [0.36, 2.0, 28.6], [-2.45, 8.84, 29.19], [1.43, 5.3, 30.12], [-2.52, 11.21, 29.72], [-3.9, 7.64, 30.1], [-3.77, 7.56, 32.18], [1.53, 2.69, 30.4], [-1.73, 5.15, 7.16], [0.8, 6.7, 7.42], [-3.46, 6.0, 7.55], [0.91, 8.49, 8.34], [-2.27, 2.1, 7.96], [-4.71, 4.24, 8.49], [-1.53, 11.65, 8.78], [-0.64, 7.69, 9.36], [-2.88, 6.16, 9.63], [-1.52, 1.96, 9.88], [-1.19, 3.92, 10.23], [1.66, 8.65, 10.34], [-3.84, 4.61, 10.63], [-5.67, 5.73, 10.85], [0.3, 7.65, 11.7], [-0.84, 1.75, 11.81], [-1.63, 10.61, 12.17], [-2.62, 5.1, 12.29], [0.21, 9.77, 12.34], [1.85, 7.72, 13.29], [-0.49, 6.21, 13.33], [3.68, 6.87, 13.44], [-1.25, 3.45, 13.88], [-3.43, 3.62, 13.95], [-3.65, 5.56, 14.72], [0.67, 6.76, 15.03], [0.4, 8.9, 15.29], [-0.87, 1.21, 15.36], [-1.51, 9.38, 15.8], [-1.29, 11.39, 16.18], [-2.44, 3.56, 16.43], [-2.63, 5.77, 16.62], [1.7, 7.01, 16.94], [-0.7, 9.11, 17.69], [1.39, 8.86, 17.74], [-5.76, 5.59, 18.22], [-3.87, 4.69, 18.4], [4.52, 6.21, 18.41], [0.64, 7.51, 19.3], [-2.32, 2.85, 19.3], [-0.43, 1.95, 19.48], [-2.41, 4.86, 19.96], [-1.34, 10.79, 20.02], [3.46, 6.71, 20.77], [1.61, 7.95, 21.09], [-3.75, 3.97, 21.28], [-0.74, 8.52, 21.52], [-0.52, 10.53, 21.9], [0.86, 6.32, 22.34], [-1.42, 4.83, 22.41], [-0.68, 0.78, 22.68], [2.63, 8.16, 22.99], [-2.76, 3.92, 23.76], [0.23, 10.27, 23.82], [1.47, 6.85, 24.27], [-0.53, 7.51, 24.37], [-2.87, 6.0, 24.42], [-1.27, 4.0, 25.42], [1.58, 8.64, 25.41], [-0.44, 9.31, 25.49], [-5.32, 5.74, 25.86], [-1.31, 6.07, 26.03], [-0.69, 1.77, 26.74], [-2.5, 2.95, 27.1], [-2.71, 5.19, 27.51], [0.29, 9.75, 27.45], [-4.68, 5.57, 27.8], [1.8, 7.57, 28.41], [-1.47, 12.02, 28.11], [-0.44, 8.21, 28.72], [-1.52, 3.26, 29.01], [-4.12, 5.52, 29.84], [-1.78, 5.19, 29.53], [2.55, 8.08, 30.39], [-0.74, 0.89, 30.03], [-0.07, 8.24, 30.76], [-1.81, 9.29, 52.6], [-3.38, 5.3, 52.58], [0.84, 5.97, 53.32], [0.14, 1.26, 53.33], [2.31, 3.39, 52.7], [-2.63, 2.31, 52.73], [3.08, 5.61, 50.4], [-0.54, 3.44, 50.4], [0.85, 8.84, 50.25], [-4.24, 7.91, 50.26], [-6.09, 5.34, 50.45], [-1.32, 6.56, 50.47], [-1.78, 9.37, 47.74], [-3.33, 5.37, 47.74], [0.41, 6.05, 47.74], [0.28, 0.82, 47.74], [2.19, 3.43, 47.74], [-2.55, 2.22, 47.74], [3.05, 5.58, 45.16], [-0.57, 3.4, 45.16], [0.86, 8.9, 45.16], [-4.18, 7.95, 45.16], [-6.09, 5.34, 45.16], [-1.35, 6.54, 45.16], [-1.78, 9.37, 42.58], [-3.33, 5.37, 42.58], [0.41, 6.05, 42.58], [0.28, 0.82, 42.58], [2.19, 3.43, 42.58], [-2.55, 2.22, 42.58], [3.05, 5.58, 40.0], [-0.57, 3.4, 40.0], [0.86, 8.9, 40.0], [-4.18, 7.95, 40.0], [-6.09, 5.34, 40.0], [-1.35, 6.54, 40.0], [-1.78, 9.37, 37.42], [-3.33, 5.37, 37.42], [0.41, 6.05, 37.42], [0.28, 0.82, 37.42], [2.19, 3.43, 37.42], [-2.55, 2.22, 37.42], [3.04, 5.75, 34.79], [-0.62, 3.5, 35.05], [0.68, 8.91, 35.0], [-4.08, 7.87, 34.61], [-6.16, 5.36, 34.7], [-1.34, 6.54, 34.92], [-1.85, 9.22, 32.08], [-3.59, 5.11, 32.32], [0.24, 6.33, 32.09], [0.48, 1.22, 32.1], [2.17, 4.13, 31.06], [-2.4, 2.16, 32.9]], "largest_force_eV_per_A": 0.057}, "notes_on_the_results": {"warnings": ["The slab of In₄Sn₃O₁₂ carries a field, by which its levels are put 0.15 eV lower at the interface than in its middle. The values are less sure for that.", "In r²SCAN's narrower gaps the two crystals' bands overlap, so charge that passes between them may make the offsets too small.", "The joined cell has rearranged, moving an atom of O in In₄Sn₃O₁₂ by 2.7 Å and an atom of Si in Sr₂Si by 1.4 Å, and another search could end elsewhere.", "The crystals have begun to react or mix, and the values include that. These atoms have lost at least half of their shortest bonds to their own crystal, and are bonded to the other: 1 O of In₄Sn₃O₁₂ (from Sn to Si) and 1 O of In₄Sn₃O₁₂ (from Sn to Sr)."]}, "run_times": ["structure search with the learned potential PET-MAD and D3 (206 atoms): 978 s on 16 vCPUs (AMD EPYC).", "r²SCAN+rVV10 potentials and edges of a bulk crystal in our DFT code, 2 runs (12 to 38 atoms): 6 to 14 s each on 16 vCPUs (AMD EPYC).", "HSE06 band edges of a bulk crystal in our DFT code (38 atoms): 17 s on 60 vCPUs (AMD EPYC).", "HSE06 band edges of a bulk crystal in our DFT code (12 atoms): 10 s on 16 vCPUs (AMD EPYC).", "r²SCAN+rVV10 relaxation of a slab in our DFT code, 4 runs (152 to 206 atoms): 143 to 1,034 s each on 16 vCPUs (AMD EPYC).", "r²SCAN+rVV10 single point of a slab in our DFT code, 4 runs (152 to 206 atoms): 122 to 492 s each on 16 vCPUs (AMD EPYC).", "r²SCAN+rVV10 relaxation of a slab in our DFT code (54 atoms): 176 s on 16 vCPUs (AMD EPYC).", "r²SCAN+rVV10 single point of a slab in our DFT code (54 atoms): 108 s on 16 vCPUs (AMD EPYC)."]}